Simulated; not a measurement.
{"formula": "La6RhCl11", "space_group": "C2/m", "property": "Bader charges", "method": {"name": "r²SCAN+rVV10, with Bader's analysis of the density", "program": "our DFT code", "known_error": "In our tests on over 100 crystals, our DFT code's and VASP's mean charges of an element differed by 0.01 e in the median, and by about 0.3 e at most, in perchlorates, where our DFT code's match a calculation with all the electrons."}, "notes": ["Sites are numbered by element in the order of the structure's list, and are given only where an element's atoms differ by 0.05 e or more.", "A Bader charge is not an oxidation state: in a salt it's usually smaller, and in an alloy it also counts how the atoms share the space.", "Our own script averages the atoms' charges, and gives any maximum of the density on a bond between two like atoms of a non-metal or metalloid to those atoms."], "caution": "The crystal's structure or ground state is in some doubt; see the notes after the results.", "structure": {"cell": {"a": 10.44, "b": 12.926, "c": 7.434, "beta": 95.22}, "sites": [["La", "4i", 0.1911, 0, 0.235], ["La", "8j", 0.141, 0.1573, 0.7665], ["Rh", "2a", 0, 0, 0], ["Cl", "2c", 0, 0, 0.5], ["Cl", "4i", 0.311, 0, 0.632], ["Cl", "8j", 0.1224, 0.2188, 0.362], ["Cl", "8j", 0.151, 0.3564, 0.944]], "relaxed_in": "r²SCAN+rVV10", "starting_structure": "a guess, made by putting other elements into another crystal's structure, and relaxing or resizing it with learned potentials"}, "values": {"mean_charges_e": {"La": 1.77, "Rh": -2.21, "Cl": -0.76}, "charges_of_unlike_sites_e": {"La1": 1.61, "La2": 1.85, "Cl1": -0.8, "Cl2": -0.76, "Cl3": -0.78, "Cl4": -0.74}, "mean_basin_volumes_Å3": {"La": 22.3, "Rh": 34.6, "Cl": 29.1}}, "ground_state": {"method": "r²SCAN+rVV10", "program": "our DFT code", "energy_above_hull_meV_per_atom": 0, "magnetic_order": "none"}, "notes_on_the_results": {"notes": ["The basins leave out 2% of the cell, where the density is under 0.001 electrons per bohr³.", "The remaining notes are on the crystal's structure and ground state.", "In our tests on compounds of Rh, Ir, Pd, Pt or Au with oxygen or a halogen, so narrow a gap in r²SCAN+rVV10 was typically 45 to 65% narrower than HSE06's, which may itself be too wide."]}, "run_times": {"this_property": ["Our DFT code, r²SCAN+rVV10 single point with Bader charges (18 atoms, 80 k-points): 11 s on 16 vCPUs (AMD EPYC)."]}}